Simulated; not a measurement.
{"formula": "Hf3Ti2Ir3", "space_group": "P6_3/mcm", "property": "a calculation that gave no result", "of": {"calculation": "magnetocrystalline anisotropy", "settings": {"functional": "r2SCAN", "self-consistent": false}}, "method": {"name": "magnetocrystalline anisotropy, for the crystal as relaxed in r²SCAN", "program": "dft"}, "caution": "The crystal's structure or ground state is in some doubt; see the notes after the results.", "structure": {"cell": {"a": 7.85, "c": 5.236}, "sites": [["Hf", "6g", 0.2445, 0, 0.25], ["Ti", "4d", "1/3", "2/3", 0], ["Ir", "6g", 0.5963, 0, 0.25]], "relaxed_in": "r²SCAN", "starting_structure": "a guess, made by putting other elements into another crystal's structure, and relaxing or resizing it with learned potentials"}, "ground_state": {"method": "r²SCAN", "program": "dft", "energy_above_hull_meV_per_atom": 0, "magnetic_order": "antiferromagnetic", "kind_of_order_is_decided_in_this_method": false}, "notes_on_the_results": {"notes": ["The anisotropy is not settled, since the spins' response to spin–orbit coupling could not be solved.", "The remaining notes are on the crystal's structure and ground state.", "The magnetic order is undecided, since the lowest states are too close to rank with confidence. DFT often gives a metal weak moments that the real one lacks, so this one's may not be real."]}, "run_times": {"this_calculation": ["r²SCAN single point with force-theorem magnetic anisotropy, stopped by an error (16 atoms, 175 k-points, spin-polarised): 2.9 min on 16 vCPUs (Intel Xeon)."]}}